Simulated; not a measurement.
{"material": "R-3c Ga₂O₃(01-12) on I4₁/a BaWO₄(101)", "family": "junctions of semiconductors and insulators", "design": {"substrate": "BaWO4", "film": "Ga2O3 R-3c", "fit": 1}, "method": "One abrupt interface between two stoichiometric slabs in vacuum, at 0 K, with the film strained to the substrate. Indices are on the axes of each space group's standard setting. Each crystal was relaxed beforehand in r²SCAN+rVV10 in VASP. The learned potential PET-MAD ranked its faces and endings, and with D3 chose the arrangement, and but for magnetic metals and some other magnets set the film's thinning and inner displacements and each slab's far face, which DFT holds as they are. r²SCAN+rVV10 in our DFT code (PAW, 480 eV, dipole correction) relaxed up to 6 Å on each side of the interface, and the same atoms of each slab alone, for up to three pairs of endings. The values are those of the pair with the highest work of separation less the cost of its two cuts, which is the potential's less what the bare slabs gain in DFT. Band edges are those of the unstrained bulk crystals in HSE06, plus any spin–orbit shift from r²SCAN in VASP, lined up by the atoms' potentials in each slab's middle, and followed to the interface along any field there.", "check_against_measurements": {"summary": "The valence offsets were compared with published measurements on 103 pairs, whatever face was measured, and the conduction offsets on 40, many of them derived from measured gaps. They were 0.91 and 0.93 eV off (root mean square). Half of the valence offsets were within 0.38 eV, but 19 missed by over 1 eV, and the worst by 3.9 eV. Sorted afterwards, those with a face that is said to be made neutral by a partly filled plane, or with a warning of a field, did no better than predicting no change, and those with a gap of over 6 eV were about 1.2 eV off. The work and the dipole are unchecked. About a fifth of the library was added after this comparison: most of its magnets, ordered alloys and semimetals, every crystal of over 24 atoms, and those with Pr, Nd or a noble gas.", "properties": {"valence offset": {"bar": "missed, with a mean error in a change of 0.92 eV, against a bar of 0.35 and 1.76 for predicting no change", "least_change_taken_as_resolved": "0.95 eV"}, "conduction offset": {"bar": "missed, with a mean error in a change of 0.70 eV, against a bar of 0.35 and 1.42 for predicting no change", "least_change_taken_as_resolved": "0.95 eV"}}}, "known_limit": "Our DFT code often warns that a k-mesh, which is shifted off Γ, lacks the crystal's symmetry. For 107 bulk crystals with that warning, the HSE06 gaps were within 0.1 eV of VASP's. Its effect on the slabs is untested.", "warnings": ["Nothing tests how far the two crystals would react in time, or whether this interface could be grown. Other faces, endings or oxygen contents can give very different values."], "caution": "Some of these results are doubtful; see the notes after them.", "substrate": {"formula": "BaWO4", "space_group": "I4_1/a", "lattice_lengths_A": [5.609, 5.609, 12.56], "face": "(101)", "cells_in_the_ending": 1, "outer_planes_before_relaxing": "BaO, O at 0.5 Å, O at 1.0 Å, WO at 1.4 Å", "on_the_relaxed_bare_face": "each element's outermost atom lies at a depth of 0.0 Å for O, 0.1 Å for Ba and 1.1 Å for W", "hse06_gap_eV": 6.22, "r2scan_rvv10_gap_without_spin_orbit_coupling_eV": 5.19, "spin_orbit_coupling_included": true, "bare_ionisation_energy_eV": 6.63, "bare_electron_affinity_eV": 0.41}, "film": {"formula": "Ga2O3", "space_group": "R-3c", "lattice_lengths_A": [4.985, 4.985, 13.421], "face": "(01-12)", "cells_in_the_ending": 1, "outer_planes_before_relaxing": "O₂, Ga₂ at 0.3 Å, O₂ at 1.1 Å, Ga₂ at 1.9 Å", "on_the_relaxed_bare_face": "each element's outermost atom lies at a depth of 0.0 Å for O and 0.4 Å for Ga", "note": "The lattice lengths are the unstrained crystal's, and the bare levels the strained film's.", "hse06_gap_eV": 4.63, "r2scan_rvv10_gap_without_spin_orbit_coupling_eV": 3.53, "spin_orbit_coupling_included": true, "bare_ionisation_energy_eV": 8.14, "bare_electron_affinity_eV": 3.5}, "fit": "3 cells of Ga₂O₃(01-12) on 2 of BaWO₄(101), with [2-201] along [11-1], in 77.2 Å² and 246 atoms; the film is strained by +2.0% and −4.9% in the plane and +1.9% along its normal", "values": {"valence_offset_eV": 0.97, "conduction_offset_eV": -0.61, "work_of_separation_J_per_m2": 0.82, "shortest_distance_across_A": 2.0, "interface_dipole_eV": 2.49, "alignment": "straddling (type I), with the lower conduction edge in Ga₂O₃ and the higher valence edge in Ga₂O₃"}, "standard_errors": {}, "definitions": {"valence_offset_eV": "The film's valence edge less the substrate's.", "conduction_offset_eV": "The film's conduction edge less the substrate's.", "work_of_separation_J_per_m2": "The energy to part the interface into two relaxed slabs, with the film still strained.", "shortest_distance_across_A": "The shortest distance between an atom of the substrate and one of the film.", "interface_dipole_eV": "How far joining raises the film's levels against the substrate's, from where a common vacuum level puts them."}, "search": ["the learned potential PET-MAD, with D3's dispersion, relaxed 32 placings, and has a work of separation of 0.84 J/m² for this one", "BaWO₄ ends, before relaxing and in one cell of its face, in BaO, O at 0.5 Å, O at 1.0 Å, WO at 1.4 Å", "Ga₂O₃ ends, before relaxing and in one cell of its face, in O₂, Ga₂ at 0.3 Å, O₂ at 1.1 Å, Ga₂ at 1.9 Å"], "other_endings": [], "bonding": "shortest distance across 2.00 Å (Ga–O, the film's atom first); contacts within 1.17 times their covalent radii and 0.7 Å of both atoms' shortest: Ga–O 3.9 per nm² at 2.00–2.03 Å, O–Ba 5.2 per nm² at 2.55–2.99 Å, Ga–Ba 1.3 per nm² at 3.04 Å", "structure": {"cell_A": [[-2.805, 6.878, 0.0], [-8.414, -6.878, 0.0], [0.0, 0.0, 51.2]], "symbols": "Ba O O O W O O W O O O Ba Ba O O O W O O W O O O Ba Ba O O O W O O W O O O Ba Ba O O O W O O W O O O Ba Ba O O O W O O W O O O Ba Ba O O O W O O W O O O Ba Ba O O O W O O W O O O Ba Ba O O O W O O W O O O Ba O O Ga Ga O O Ga Ga O O O O Ga Ga O O Ga Ga O O O O Ga Ga O O Ga Ga O O O O Ga Ga O O Ga Ga O O O O Ga Ga O O Ga Ga O O O O Ga Ga O O Ga Ga O O O O Ga Ga O O Ga Ga O O O O Ga Ga O O Ga Ga O O O O Ga Ga O O Ga Ga O O O O Ga Ga O O Ga Ga O O O O Ga Ga O O Ga Ga O O O O Ga Ga O O Ga Ga O O O O Ga Ga O O Ga Ga O O O O Ga Ga O O Ga Ga O O O O Ga Ga O O Ga Ga O O", "substrate_atoms": 96, "positions_from_the_learned_potential_A": [[-2.73, 1.78, 6.65], [-6.67, -0.28, 6.54], [-2.18, 4.28, 6.87], [-7.75, -3.77, 7.43], [-2.76, 5.77, 7.64], [-4.17, -0.01, 7.91], [-1.34, 1.68, 8.85], [-8.42, -4.02, 9.05], [-6.34, -1.47, 9.22], [-9.11, -2.56, 9.8], [-4.3, 2.25, 10.1], [-2.8, -0.02, 10.32], [-2.8, 4.03, 11.6], [-1.3, 1.78, 11.82], [-10.5, -0.28, 12.11], [-7.7, -1.32, 12.57], [-8.41, -5.72, 12.88], [-4.31, 2.37, 13.13], [-9.71, -2.91, 13.92], [-8.41, -1.71, 14.16], [-0.72, 0.78, 14.47], [-9.13, -0.27, 14.94], [-7.12, -2.33, 15.22], [-2.8, 2.3, 15.44], [-2.8, 6.31, 16.72], [-9.71, -2.81, 16.94], [-7.7, -4.87, 17.23], [-2.09, 0.96, 17.69], [-8.41, -3.43, 18.0], [-7.12, -2.23, 18.25], [-9.71, -0.63, 19.04], [-2.8, 0.58, 19.28], [-9.13, -3.82, 19.59], [-3.52, 2.02, 20.06], [-7.12, -0.04, 20.35], [-2.8, 4.59, 20.56], [-8.32, -5.13, 21.97], [-9.96, -0.66, 22.4], [-7.76, -2.56, 22.28], [-1.65, 3.04, 23.74], [-8.41, -1.16, 23.18], [-1.6, 0.26, 23.36], [-4.0, 1.38, 23.97], [-2.61, 2.05, 24.86], [-8.77, -1.46, 24.87], [-3.41, 3.23, 25.93], [-1.82, 0.91, 26.01], [-5.7, -0.01, 25.39], [-8.34, 1.78, 6.65], [-1.06, -0.28, 6.54], [-4.99, -2.6, 6.87], [-4.94, 3.11, 7.43], [-5.56, -1.11, 7.64], [-9.78, -0.01, 7.91], [-6.95, 1.68, 8.85], [-5.61, 2.86, 9.05], [-3.53, 5.41, 9.22], [-3.5, -2.56, 9.8], [-7.11, -4.63, 10.1], [-8.41, -0.02, 10.32], [-5.61, -2.85, 11.6], [-6.9, 1.78, 11.82], [-4.89, -0.28, 12.11], [-2.09, -1.32, 12.57], [-5.61, 1.16, 12.88], [-7.12, -4.51, 13.13], [-4.1, -2.91, 13.92], [-2.8, -1.71, 14.16], [-6.33, 0.78, 14.47], [-3.52, -0.27, 14.94], [-4.31, 4.55, 15.22], [-5.61, -4.57, 15.44], [-5.61, -0.56, 16.72], [-4.1, -2.81, 16.94], [-4.89, 2.01, 17.23], [-7.7, 0.96, 17.69], [-5.61, 3.45, 18.0], [-4.31, 4.65, 18.25], [-4.1, -0.63, 19.04], [-8.41, 0.58, 19.28], [-6.33, 3.06, 19.59], [-6.33, -4.86, 20.06], [-1.51, -0.04, 20.35], [-5.61, -2.29, 20.56], [-5.63, 1.8, 21.82], [-4.19, -0.53, 21.93], [-4.8, 4.44, 22.34], [-5.0, -3.79, 23.05], [-2.85, -1.01, 23.0], [-7.17, 0.12, 23.18], [-6.81, -5.29, 24.66], [-5.55, -4.02, 24.74], [-3.47, -1.47, 24.56], [-6.26, -2.5, 25.23], [-6.86, 2.45, 25.74], [-2.89, 5.87, 25.36], [-5.99, -4.15, 44.59], [-6.88, 0.61, 44.66], [-8.65, 0.93, 44.22], [-0.8, -0.58, 44.18], [-8.2, -1.27, 43.56], [-10.36, 0.46, 43.63], [-9.88, -1.46, 42.74], [-6.66, -0.37, 42.77], [-8.02, 1.21, 42.36], [-7.19, -3.65, 42.35], [-7.04, -0.96, 40.96], [-9.75, -0.7, 40.97], [-3.27, 6.32, 40.62], [-8.41, 0.59, 40.61], [-6.53, -4.8, 39.82], [-6.81, 1.44, 39.82], [-8.21, -5.08, 39.02], [-9.61, -1.64, 39.02], [-10.99, -0.1, 38.7], [-8.28, -0.34, 38.69], [-8.15, 2.34, 37.24], [-6.18, 0.29, 37.25], [-8.13, 0.44, 36.92], [-2.98, 6.17, 36.92], [-7.65, -1.5, 36.12], [-9.8, 0.15, 36.12], [-9.32, -1.78, 35.32], [-7.92, -5.22, 35.32], [-7.43, 0.91, 35.0], [-6.59, -3.92, 34.99], [-8.33, -5.82, 33.54], [-9.17, -0.99, 33.55], [-2.7, 6.03, 33.22], [-7.84, 0.3, 33.22], [-8.77, 1.8, 32.45], [-6.24, 1.16, 32.45], [-7.64, -5.39, 31.65], [-9.04, -1.93, 31.65], [-10.43, -0.4, 31.28], [-7.71, -0.63, 31.29], [-7.53, 2.06, 29.91], [-7.46, -4.59, 29.93], [-7.59, 0.22, 29.55], [-2.41, 5.87, 29.47], [-7.03, -1.87, 28.7], [-9.22, -0.12, 28.71], [-8.74, -2.24, 28.1], [-7.35, -5.37, 28.12], [-6.79, 0.46, 27.73], [-5.94, -4.31, 27.64], [-2.25, 5.02, 44.59], [-8.75, -3.98, 44.66], [-2.11, 3.22, 44.22], [-5.47, 1.71, 44.18], [-1.66, 1.03, 43.56], [-3.82, 2.76, 43.63], [-3.34, 0.84, 42.74], [-8.53, -4.96, 42.77], [-1.48, 3.51, 42.36], [-3.45, 5.52, 42.35], [-8.91, -5.54, 40.96], [-3.2, 1.59, 40.97], [-5.14, 1.74, 40.62], [-1.87, 2.88, 40.61], [-2.8, 4.38, 39.82], [-8.68, -3.14, 39.82], [-4.47, 4.09, 39.02], [-3.06, 0.65, 39.02], [-4.44, 2.19, 38.7], [-1.74, 1.95, 38.69], [-10.02, -2.24, 37.24], [-8.05, -4.29, 37.25], [-1.58, 2.73, 36.92], [-4.85, 1.59, 36.92], [-1.11, 0.8, 36.12], [-3.26, 2.45, 36.12], [-2.78, 0.51, 35.32], [-4.18, 3.95, 35.32], [-9.3, -3.68, 35.0], [-2.85, 5.25, 34.99], [-4.59, 3.35, 33.54], [-2.63, 1.3, 33.55], [-4.57, 1.45, 33.22], [-1.3, 2.59, 33.22], [-2.23, 4.09, 32.44], [-8.12, -3.43, 32.44], [-3.9, 3.81, 31.62], [-2.51, 0.34, 31.6], [-3.87, 1.91, 31.27], [-1.17, 1.64, 31.27], [-9.44, -2.57, 29.91], [-3.71, 4.54, 29.85], [-1.05, 2.41, 29.52], [-4.25, 1.36, 29.47], [-0.52, 0.46, 28.6], [-2.7, 2.15, 28.64], [-2.27, 0.16, 27.85], [-3.58, 3.73, 27.86], [-8.67, -4.04, 27.7], [-2.11, 4.93, 27.63], [-4.12, 0.44, 44.59], [-2.21, -1.69, 44.66], [-3.98, -1.37, 44.22], [-7.34, -2.87, 44.18], [-6.34, 3.32, 43.56], [-5.69, -1.83, 43.63], [-5.21, -3.75, 42.74], [-4.79, 4.21, 42.77], [-3.35, -1.08, 42.36], [-5.32, 0.93, 42.35], [-5.17, 3.63, 40.96], [-5.07, -2.99, 40.97], [-7.01, -2.85, 40.62], [-3.74, -1.7, 40.61], [-4.66, -0.21, 39.82], [-2.14, -0.85, 39.82], [-6.34, -0.49, 39.02], [-4.93, -3.93, 39.02], [-6.31, -2.39, 38.7], [-3.61, -2.64, 38.69], [-3.48, 0.05, 37.24], [-4.31, 4.88, 37.25], [-3.45, -1.85, 36.92], [-6.72, -3.0, 36.92], [-5.78, 3.09, 36.12], [-5.13, -2.14, 36.12], [-7.46, 2.81, 35.32], [-6.05, -0.63, 35.32], [-2.76, -1.39, 35.0], [-4.72, 0.66, 34.99], [-6.46, -1.24, 33.54], [-4.5, -3.29, 33.55], [-6.44, -3.14, 33.22], [-3.17, -1.99, 33.22], [-4.09, -0.49, 32.44], [-1.57, -1.14, 32.43], [-5.77, -0.8, 31.66], [-7.14, 2.67, 31.66], [-5.73, -2.68, 31.3], [-5.82, 3.96, 31.26], [-2.88, -0.25, 29.83], [-5.58, 0.05, 29.97], [-2.81, -2.15, 29.43], [-6.04, -3.37, 29.5], [-5.21, 2.77, 28.52], [-4.5, -2.44, 28.68], [-6.88, 2.35, 27.74], [-5.42, -0.86, 28.31], [-4.82, 5.19, 27.58], [-4.14, 0.26, 27.57]], "relaxed_positions_A": [[-2.73, 1.78, 6.65], [-6.67, -0.28, 6.54], [-2.18, 4.28, 6.87], [-7.75, -3.77, 7.43], [-2.76, 5.77, 7.64], [-4.17, -0.01, 7.91], [-1.34, 1.68, 8.85], [-8.42, -4.02, 9.05], [-6.34, -1.47, 9.22], [-9.11, -2.56, 9.8], [-4.3, 2.25, 10.1], [-2.8, -0.02, 10.32], [-2.8, 4.03, 11.6], [-1.3, 1.78, 11.82], [-10.5, -0.28, 12.11], [-7.7, -1.32, 12.57], [-8.41, -5.72, 12.88], [-4.31, 2.37, 13.13], [-9.71, -2.91, 13.92], [-8.41, -1.71, 14.16], [-0.72, 0.78, 14.47], [-9.13, -0.27, 14.94], [-7.12, -2.33, 15.22], [-2.8, 2.3, 15.44], [-2.8, 6.31, 16.72], [-9.71, -2.81, 16.94], [-7.7, -4.87, 17.23], [-2.09, 0.96, 17.69], [-8.41, -3.43, 18.0], [-7.12, -2.23, 18.25], [-9.71, -0.63, 19.04], [-2.8, 0.58, 19.28], [-9.13, -3.82, 19.59], [-3.52, 2.02, 20.06], [-7.12, -0.04, 20.35], [-2.8, 4.59, 20.56], [-8.27, -5.12, 22.03], [-9.97, -0.67, 22.4], [-7.76, -2.55, 22.29], [-1.68, 3.04, 23.68], [-8.42, -1.16, 23.19], [-1.61, 0.26, 23.34], [-4.02, 1.37, 23.95], [-2.63, 2.07, 24.82], [-8.77, -1.46, 24.88], [-3.43, 3.26, 25.88], [-1.83, 0.93, 25.98], [-5.73, -0.05, 25.35], [-8.34, 1.78, 6.65], [-1.06, -0.28, 6.54], [-4.99, -2.6, 6.87], [-4.94, 3.11, 7.43], [-5.56, -1.11, 7.64], [-9.78, -0.01, 7.91], [-6.95, 1.68, 8.85], [-5.61, 2.86, 9.05], [-3.53, 5.41, 9.22], [-3.5, -2.56, 9.8], [-7.11, -4.63, 10.1], [-8.41, -0.02, 10.32], [-5.61, -2.85, 11.6], [-6.9, 1.78, 11.82], [-4.89, -0.28, 12.11], [-2.09, -1.32, 12.57], [-5.61, 1.16, 12.88], [-7.12, -4.51, 13.13], [-4.1, -2.91, 13.92], [-2.8, -1.71, 14.16], [-6.33, 0.78, 14.47], [-3.52, -0.27, 14.94], [-4.31, 4.55, 15.22], [-5.61, -4.57, 15.44], [-5.61, -0.56, 16.72], [-4.1, -2.81, 16.94], [-4.89, 2.01, 17.23], [-7.7, 0.96, 17.69], [-5.61, 3.45, 18.0], [-4.31, 4.65, 18.25], [-4.1, -0.63, 19.04], [-8.41, 0.58, 19.28], [-6.33, 3.06, 19.59], [-6.33, -4.86, 20.06], [-1.51, -0.04, 20.35], [-5.61, -2.29, 20.56], [-5.65, 1.81, 21.84], [-4.2, -0.52, 21.91], [-4.83, 4.43, 22.3], [-5.01, -3.81, 22.98], [-2.85, -1.01, 22.98], [-7.2, 0.14, 23.17], [-6.79, -5.31, 24.6], [-5.53, -4.04, 24.68], [-3.49, -1.49, 24.52], [-6.26, -2.54, 25.16], [-6.84, 2.43, 25.67], [-2.89, 5.92, 25.36], [-5.98, -4.14, 44.53], [-6.87, 0.61, 44.6], [-8.64, 0.93, 44.16], [-0.79, -0.57, 44.12], [-8.2, -1.26, 43.5], [-10.35, 0.47, 43.57], [-9.88, -1.45, 42.68], [-6.65, -0.37, 42.71], [-8.01, 1.22, 42.29], [-7.18, -3.65, 42.28], [-7.03, -0.95, 40.9], [-9.74, -0.69, 40.91], [-3.26, 6.33, 40.55], [-8.4, 0.59, 40.55], [-6.53, -4.79, 39.76], [-6.8, 1.45, 39.76], [-8.2, -5.07, 38.96], [-9.6, -1.64, 38.96], [-10.98, -0.1, 38.63], [-8.27, -0.34, 38.63], [-8.14, 2.35, 37.18], [-6.18, 0.3, 37.19], [-8.12, 0.44, 36.86], [-2.98, 6.18, 36.85], [-7.64, -1.49, 36.06], [-9.79, 0.16, 36.06], [-9.32, -1.77, 35.26], [-7.91, -5.21, 35.26], [-7.42, 0.91, 34.93], [-6.59, -3.92, 34.93], [-8.32, -5.82, 33.48], [-9.16, -0.99, 33.49], [-2.69, 6.04, 33.16], [-7.83, 0.31, 33.15], [-8.76, 1.81, 32.38], [-6.24, 1.17, 32.39], [-7.63, -5.39, 31.58], [-9.03, -1.93, 31.59], [-10.41, -0.4, 31.21], [-7.7, -0.63, 31.22], [-7.53, 2.07, 29.85], [-7.44, -4.59, 29.87], [-7.58, 0.23, 29.5], [-2.4, 5.87, 29.41], [-7.02, -1.87, 28.64], [-9.21, -0.12, 28.65], [-8.73, -2.23, 28.04], [-7.34, -5.36, 28.06], [-6.79, 0.46, 27.68], [-5.93, -4.31, 27.55], [-2.24, 5.03, 44.53], [-8.74, -3.97, 44.6], [-2.1, 3.22, 44.16], [-5.47, 1.72, 44.12], [-1.65, 1.03, 43.5], [-3.81, 2.76, 43.57], [-3.33, 0.84, 42.68], [-8.52, -4.95, 42.71], [-1.47, 3.51, 42.29], [-3.44, 5.52, 42.28], [-8.9, -5.54, 40.9], [-3.2, 1.6, 40.91], [-5.13, 1.74, 40.55], [-1.86, 2.89, 40.55], [-2.79, 4.38, 39.76], [-8.67, -3.14, 39.76], [-4.46, 4.1, 38.96], [-3.06, 0.66, 38.96], [-4.44, 2.2, 38.63], [-1.73, 1.95, 38.63], [-10.01, -2.24, 37.18], [-8.05, -4.29, 37.19], [-1.57, 2.74, 36.86], [-4.85, 1.59, 36.85], [-1.1, 0.8, 36.06], [-3.25, 2.45, 36.06], [-2.77, 0.52, 35.26], [-4.17, 3.96, 35.26], [-9.29, -3.67, 34.93], [-2.85, 5.25, 34.93], [-4.59, 3.35, 33.48], [-2.62, 1.3, 33.49], [-4.56, 1.45, 33.16], [-1.29, 2.6, 33.15], [-2.22, 4.1, 32.38], [-8.11, -3.43, 32.38], [-3.89, 3.81, 31.56], [-2.5, 0.35, 31.54], [-3.86, 1.92, 31.21], [-1.16, 1.64, 31.2], [-9.42, -2.57, 29.86], [-3.7, 4.54, 29.79], [-1.03, 2.42, 29.45], [-4.25, 1.37, 29.42], [-0.51, 0.47, 28.53], [-2.69, 2.15, 28.58], [-2.27, 0.17, 27.81], [-3.58, 3.73, 27.82], [-8.66, -4.04, 27.64], [-2.11, 4.92, 27.58], [-4.11, 0.44, 44.53], [-2.2, -1.68, 44.6], [-3.97, -1.36, 44.16], [-7.34, -2.87, 44.12], [-6.33, 3.32, 43.5], [-5.68, -1.82, 43.57], [-5.2, -3.74, 42.68], [-4.78, 4.22, 42.71], [-3.34, -1.07, 42.29], [-5.31, 0.94, 42.28], [-5.16, 3.63, 40.9], [-5.07, -2.99, 40.91], [-7.0, -2.84, 40.55], [-3.73, -1.7, 40.55], [-4.66, -0.21, 39.76], [-2.13, -0.85, 39.76], [-6.33, -0.49, 38.96], [-4.93, -3.93, 38.96], [-6.3, -2.39, 38.63], [-3.6, -2.63, 38.63], [-3.47, 0.05, 37.18], [-4.31, 4.88, 37.19], [-3.44, -1.85, 36.86], [-6.72, -2.99, 36.85], [-5.77, 3.09, 36.06], [-5.12, -2.13, 36.06], [-7.45, 2.81, 35.26], [-6.04, -0.63, 35.26], [-2.75, -1.38, 34.93], [-4.72, 0.67, 34.93], [-6.46, -1.23, 33.48], [-4.49, -3.28, 33.49], [-6.43, -3.13, 33.16], [-3.16, -1.99, 33.15], [-4.08, -0.49, 32.38], [-1.56, -1.13, 32.36], [-5.76, -0.8, 31.61], [-7.14, 2.68, 31.6], [-5.73, -2.67, 31.23], [-5.81, 3.96, 31.19], [-2.88, -0.24, 29.78], [-5.57, 0.06, 29.92], [-2.8, -2.15, 29.38], [-6.03, -3.36, 29.44], [-5.21, 2.77, 28.46], [-4.49, -2.44, 28.62], [-6.88, 2.35, 27.66], [-5.42, -0.85, 28.27], [-4.82, 5.2, 27.53], [-4.14, 0.27, 27.51]], "largest_force_eV_per_A": 0.064}, "notes_on_the_results": {"warnings": ["The joined cell has rearranged, moving an atom of O in BaWO₄ by 1.4 Å, and another search could end elsewhere."]}, "run_times": ["structure search with the learned potential PET-MAD and D3 (246 atoms): 840 s on 16 vCPUs (AMD EPYC).", "r²SCAN+rVV10 potentials and edges of a bulk crystal in our DFT code, 2 runs (10 to 12 atoms): 5 to 6 s each on 16 vCPUs (AMD EPYC).", "HSE06 band edges of a bulk crystal in our DFT code, 2 runs (10 to 12 atoms): 7 to 25 s each on 16 vCPUs (AMD EPYC, Intel Xeon).", "r²SCAN+rVV10 relaxation of a slab in our DFT code, 3 runs (96 to 246 atoms): 91 to 1,377 s each on 16 vCPUs (Intel Xeon).", "r²SCAN+rVV10 single point of a slab in our DFT code, 3 runs (96 to 246 atoms): 72 to 288 s each on 16 vCPUs (Intel Xeon)."]}